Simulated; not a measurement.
{"reaction": "MoO2F2 + SiCl4 → MoO2ClF + SiCl3F", "what": "Exchange of ligands in the gas: F on Mo changes places with Cl on the Si of SiCl4.", "about": "One reaction of two uncharged molecules in the gas. The first is a precursor for atomic layer or chemical vapour deposition, a fragment of one or the product of its earlier exchanges, and the other a co-reactant, etchant, by-product or radical that it may meet. Such reactions run where doses overlap, and are only analogues of those on a surface. The reaction was listed by rule, so the same pair may react faster in another way, and its molecules may never have been made. Each is taken as a monomer, though some, such as BH3 and many of Al's, dimerise. Formulas show which atoms are joined, and no multiple bonds.", "method": {"program": "PySCF 2.15.1, in Gaussian basis sets with density fitting. Elements beyond Kr have scalar-relativistic core potentials, and lighter ones no relativity.", "search": "The learned potential OrbMol-v2 searched each molecule's shapes, conformers and spins. It sought the path from random guesses with the bonds half made, and by drawing the free molecules together, and followed each saddle down on both sides. Isomers of one complex are taken to interconvert freely.", "structures": "The lowest few forms of each molecule and the lowest path's saddles were relaxed in ωB97X-D3(BJ), in def2-TZVP with def2-SVP on C and H. So were that path's intermediates, and the reactants' complex and the deepest one where the potential binds them by over 34 kJ/mol, in one whole spin. That functional also gave the harmonic vibrations (by finite differences), the dipoles, the Mayer bond orders and the Hirshfeld charges, whose free atoms are spherical, spin-restricted Hartree–Fock ones.", "energies": "Single points on those structures in def2-TZVPD, with no counterpoise correction. ωB97M-V is the main method, and each molecule has the spin that is lowest in it. Open shells are unrestricted, and so is a singlet saddle, pair's complex or molecule with a partly filled d shell, where ωB97X-D3(BJ) finds that lower. Those states were tested for stability only in that functional, from which the others start. The d⁰ molecules of Cr, Ru and Os were tested too, unless a doubt says otherwise, but are taken as open shells only where all four functionals prefer that by 8 kJ/mol or more, since exact exchange favours it. Other singlet molecules are restricted and untested. r²SCAN has no exact exchange, and usually puts barriers too low. Spin–orbit coupling is left out, but for the levels of free O, OH and halogen atoms, which are from separate first-order PBE0 runs in our DFT code.", "CCSD(T)": "On restricted Hartree–Fock orbitals with a frozen core, in def2-TZVPP, plus MP2's change on going to def2-QZVPP. It isn't extrapolated to a complete basis. Transition metals' outer s and p shells, and the d shells of Ga to Br and In to I, are correlated in these valence bases with no counterpoise correction, which overbinds their saddles and complexes (by up to 26 kJ/mol, or 39%, in a few tests in MP2).", "thermal_terms": "Ideal gases at 1 bar, of rigid rotors with unscaled harmonic vibrations, each in one conformer. The entropy of modes under about 100 cm⁻¹ is damped by Grimme's formula. All the methods share these terms.", "rates": "Transition-state theory from the free reactants over each saddle, with Eckart's tunnelling. That is in series with their meeting, as hard spheres 5 Å across, and with the products' parting, by detailed balance with such a meeting (or for a single product, with its falling apart at kT/h). They're forward rates, in the limit of high pressure, with any complex in a steady state. An error of 10 kJ/mol changes one eightfold at 300 °C. The shared entropies' error can be tenfold too, and isn't in the spread."}, "known_errors": ["Against measurements on small molecules, ωB97M-V missed three of our five marks. Its reaction enthalpies are off by 7 kJ/mol on average (8%) in 27 cases with no transition metal, which passed, and by 20 (24%) in 14 with one, which missed. Its 16 rates of abstraction are off threefold on average, which passed. Its 12 other rates are off twentyfold, and their changes between like cases by 106%, which missed. The worst are its only two of transition metals: Ti(NMe2)4 with NH3 is ten million times too slow, for no known reason, and Fe(CO)4 with H2, which changes spin, 20,000 times too fast. Its 20 activation energies are off by 7 kJ/mol (42%), which missed. In that order CCSD(T), which lacks that Ti case, is off by 6%, 16%, elevenfold, eightfold and 21%. Four more cases have no calculated rate. Nearly all the rates are of silanes and germanes, and none is of Mo, W, Ru, Rh or Ir, nor of an exchange between centres, a silylation, an addition to an oxo or a transfer of O.", "In 47 random cases with a rate, most of them small, a separate search from other random starts gave one over ten times higher in 1 (2%), by 300,000 times, and over ten times lower in 2.", "DFT refines only the potential's lowest saddle for a stage, unless that fails. "], "molecules": {"MoO2F2": {"spin": "singlet", "reacting_bonds": ["Mo–F 1.84 Å, order 0.82"], "charges_e": ["Mo +1.10"], "dipole_D": 0.82, "symmetry_number": 2}, "SiCl4": {"spin": "singlet", "reacting_bonds": ["Si–Cl 2.02 Å, order 1.25"], "charges_e": ["Si +0.34"], "dipole_D": 0.01, "symmetry_number": 12}, "MoO2ClF": {"spin": "singlet", "reacting_bonds": ["Mo–Cl 2.24 Å, order 0.99"], "charges_e": ["Mo +0.99"], "dipole_D": 0.95, "symmetry_number": 1}, "SiCl3F": {"spin": "singlet", "reacting_bonds": ["Si–F 1.58 Å, order 1.18"], "charges_e": ["Si +0.42"], "dipole_D": 0.54, "symmetry_number": 3}}, "reaction_enthalpy_at_298_K_kJ_mol": {"ωB97M-V": -49.4, "PW6B95-D3(BJ)": -53.2, "PBE0-D3(BJ)": -49.1, "r²SCAN-D4": -51.9, "CCSD(T)": -62.2, "range": "13.1 kJ/mol, 25% of their mean size", "signs": "agree"}, "of_which_zero_point_kJ_mol": 0.9, "reaction_entropy_at_298_K_J_mol_K": 17.4, "ωB97M-V_reaction_free_energy_at_1_bar_kJ_mol": {"100 °C": -55.9, "200 °C": -57.7, "300 °C": -59.4, "400 °C": -61.1}, "paths": [{"whole_spin": "singlet", "tries": 192, "path": "The lowest found. A lower one may exist.", "stages": [{"saddle_between": "the reactants' complex and the products' complex, by descents in DFT", "imaginary_mode_cm-1": "60i", "enthalpy_over_the_free_reactants_at_298_K_kJ_mol": {"ωB97M-V": 61.0, "PW6B95-D3(BJ)": 56.7, "PBE0-D3(BJ)": 63.2, "r²SCAN-D4": 61.3, "CCSD(T)": 54.3, "range": "8.9 kJ/mol, 15% of their mean size", "signs": "agree"}, "of_which_zero_point_kJ_mol": 2.6, "entropy_at_298_K_J_mol_K": -167.3, "parting": ["Mo–F 2.16 Å, order 0.27", "Si–Cl 2.33 Å, order 0.63"], "forming": ["Mo–Cl 2.43 Å, order 0.65", "Si–F 1.77 Å, order 0.68"], "charge_on_the_first_reactants_atoms_e": 0.01, "structure_Å": "Mo 0.00 0.00 0.00; F -0.19 -0.29 -1.81; F -2.15 0.12 -0.21; O 1.34 0.97 0.09; O 0.43 -1.44 0.69; Cl -4.61 1.10 -0.01; Si -3.16 0.37 1.23; Cl -3.84 1.25 2.97; Cl -3.21 -1.60 1.66; Cl -1.05 1.12 1.88"}]}], "rates": {"°C": [100, 200, 300, 400], "log10_rate_constant_cm3_per_molecule_and_s": {"ωB97M-V": [-23.8, -21.9, -20.6, -19.7], "PW6B95-D3(BJ)": [-23.2, -21.4, -20.2, -19.4], "PBE0-D3(BJ)": [-24.1, -22.1, -20.8, -19.9], "r²SCAN-D4": [-23.8, -21.9, -20.7, -19.8], "CCSD(T)": [-22.9, -21.2, -20.0, -19.2], "range": [1.2, 0.9, 0.8, 0.7]}, "ωB97M-V_log10_chance_per_collision": [-14.2, -12.3, -11.1, -10.2], "ωB97M-V_limited_at_300_°C_by": "a saddle", "ωB97M-V_tunnelling_factor_at_the_highest_saddle": [1.0, 1.0, 1.0, 1.0]}, "run_times": ["search over shapes, conformers and spins, with the learned potential OrbMol-v2, 4 runs (5 atoms): 10 to 20 s each on 4 vCPUs (AMD EPYC, Intel Xeon).", "ωB97X-D3(BJ) relaxations and vibrations, and single points in four functionals, in PySCF, 4 runs (5 atoms): 98 to 132 s each on 8 vCPUs (AMD EPYC).", "search for a reaction's path, with the learned potential OrbMol-v2, 2 runs (10 atoms): 203 to 405 s each on 16 vCPUs (AMD EPYC, Intel Xeon).", "ωB97X-D3(BJ) saddle search and vibrations, and single points in four functionals, in PySCF (10 atoms): 3,811 s on 16 vCPUs (Intel Xeon).", "CCSD(T) in a triple-zeta basis, and MP2 in that and a quadruple-zeta one, in PySCF (10 atoms): 3,108 s on 32 vCPUs (Intel Xeon).", "CCSD(T) in a triple-zeta basis, and MP2 in that and a quadruple-zeta one, in PySCF, 4 runs (5 atoms): 164 to 257 s each on 8 vCPUs (AMD EPYC)."]}